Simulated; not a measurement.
{"formula": "ZrV4Mn5", "space_group": "P4/mmm", "property": "Bader charges", "method": {"name": "r²SCAN, with Bader's analysis of the density", "program": "our DFT code", "known_error": "In our tests on over 100 crystals, our DFT code's and VASP's mean charges of an element differed by 0.01 e in the median, and by about 0.3 e at most, in perchlorates, where our DFT code's match a calculation with all the electrons."}, "notes": ["Sites are numbered by element in the order of the structure's list, and are given only where an element's atoms differ by 0.05 e or more.", "A Bader charge is not an oxidation state: in a salt it's usually smaller, and in an alloy it also counts how the atoms share the space.", "Our own script averages the atoms' charges, and gives any maximum of the density on a bond between two like atoms of a non-metal or metalloid to those atoms.", "Electrons between the atoms, as in an electride, count as an atom's unless the density has a maximum there.", "The remaining notes are on the crystal's structure and ground state.", "r²SCAN can give a metal moments that are too large, or that the real one lacks, and can choose the wrong order.", "r²SCAN's large moments on V or Mn made several metals' volumes over 5% too large in our tests."], "structure": {"cell": {"a": 3.022, "c": 15.847}, "sites": [["Zr", "1a", 0, 0, 0], ["V", "2g", 0, 0, 0.2165], ["V", "2g", 0, 0, 0.406], ["Mn", "1d", 0.5, 0.5, 0.5], ["Mn", "2h", 0.5, 0.5, 0.1293], ["Mn", "2h", 0.5, 0.5, 0.313]], "relaxed_in": "r²SCAN", "starting_structure": "a guess, made by putting other elements into a known structure and scaling its cell"}, "values": {"mean_charges_e": {"Zr": 0.87, "V": 0.54, "Mn": -0.61}, "charges_of_unlike_sites_e": {"Mn1": -0.57, "Mn2": -0.69, "Mn3": -0.54}, "mean_basin_volumes_Å3": {"Zr": 17.0, "V": 12.0, "Mn": 15.9}}, "ground_state": {"method": "r²SCAN", "program": "our DFT code", "energy_above_hull_meV_per_atom": 17, "magnetic_order": "ferrimagnetic"}, "run_times": {"this_property": ["Our DFT code, r²SCAN single point with Bader charges (10 atoms, 576 k-points, spin-polarised): 91 s on 4 vCPUs (AMD EPYC)."]}}